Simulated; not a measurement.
{"reaction": "TaBr5 + GeH3 → TaBr4 + GeH3Br", "what": "Abstraction in the gas: GeH3 takes Br from Ta.", "about": "One reaction of two uncharged molecules in the gas. The first is a precursor for atomic layer or chemical vapour deposition, a fragment of one or the product of its earlier exchanges, and the other a co-reactant, etchant, by-product or radical that it may meet. Such reactions run where doses overlap, and are only analogues of those on a surface. The reaction was listed by rule, so the same pair may react faster in another way, and its molecules may never have been made. Each is taken as a monomer, though some, such as BH3 and many of Al's, dimerise. Formulas show which atoms are joined, and no multiple bonds.", "method": {"program": "PySCF 2.15.1, in Gaussian basis sets with density fitting. Elements beyond Kr have scalar-relativistic core potentials, and lighter ones no relativity.", "search": "The learned potential OrbMol-v2 searched each molecule's shapes, conformers and spins. It sought the path from random guesses with the bonds half made, and by drawing the free molecules together, and followed each saddle down on both sides. Isomers of one complex are taken to interconvert freely.", "structures": "The lowest few forms of each molecule and the lowest path's saddles were relaxed in ωB97X-D3(BJ), in def2-TZVP with def2-SVP on C and H. So were that path's intermediates, and the reactants' complex and the deepest one where the potential binds them by over 34 kJ/mol, in one whole spin. That functional also gave the harmonic vibrations (by finite differences), the dipoles, the Mayer bond orders and the Hirshfeld charges, whose free atoms are spherical, spin-restricted Hartree–Fock ones.", "energies": "Single points on those structures in def2-TZVPD, with no counterpoise correction. ωB97M-V is the main method, and each molecule has the spin that is lowest in it. Open shells are unrestricted, and so is a singlet saddle, pair's complex or molecule with a partly filled d shell, where ωB97X-D3(BJ) finds that lower. Those states were tested for stability only in that functional, from which the others start. The d⁰ molecules of Cr, Ru and Os were tested too, unless a doubt says otherwise, but are taken as open shells only where all four functionals prefer that by 8 kJ/mol or more, since exact exchange favours it. Other singlet molecules are restricted and untested. r²SCAN has no exact exchange, and usually puts barriers too low. Spin–orbit coupling is left out, but for the levels of free O, OH and halogen atoms, which are from separate first-order PBE0 runs in our DFT code.", "CCSD(T)": "On restricted Hartree–Fock orbitals with a frozen core, in def2-TZVPP, plus MP2's change on going to def2-QZVPP. It isn't extrapolated to a complete basis. Transition metals' outer s and p shells, and the d shells of Ga to Br and In to I, are correlated in these valence bases with no counterpoise correction, which overbinds their saddles and complexes (by up to 26 kJ/mol, or 39%, in a few tests in MP2).", "thermal_terms": "Ideal gases at 1 bar, of rigid rotors with unscaled harmonic vibrations, each in one conformer. The entropy of modes under about 100 cm⁻¹ is damped by Grimme's formula. All the methods share these terms."}, "known_errors": ["Against measurements on small molecules, ωB97M-V missed three of our five marks. Its reaction enthalpies are off by 7 kJ/mol on average (8%) in 27 cases with no transition metal, which passed, and by 20 (24%) in 14 with one, which missed. Its 16 rates of abstraction are off threefold on average, which passed. Its 12 other rates are off twentyfold, and their changes between like cases by 106%, which missed. The worst are its only two of transition metals: Ti(NMe2)4 with NH3 is ten million times too slow, for no known reason, and Fe(CO)4 with H2, which changes spin, 20,000 times too fast. Its 20 activation energies are off by 7 kJ/mol (42%), which missed. In that order CCSD(T), which lacks that Ti case, is off by 6%, 16%, elevenfold, eightfold and 21%. Four more cases have no calculated rate. Nearly all the rates are of silanes and germanes, and none is of Mo, W, Ru, Rh or Ir, nor of an exchange between centres, a silylation, an addition to an oxo or a transfer of O.", "In 47 random cases with a rate, most of them small, a separate search from other random starts gave one over ten times higher in 1 (2%), by 300,000 times, and over ten times lower in 2.", "DFT refines only the potential's lowest saddle for a stage, unless that fails. "], "molecules": {"TaBr5": {"spin": "singlet", "reacting_bonds": ["Ta–Br 2.46 Å, order 1.15"], "charges_e": ["Ta +0.48"], "dipole_D": 0.01, "symmetry_number": 6}, "GeH3": {"spin": "doublet", "dipole_D": 0.02, "symmetry_number": 3}, "TaBr4": {"spin": "doublet", "charges_e": ["Ta +0.42"], "dipole_D": 0.01, "symmetry_number": 4}, "GeH3Br": {"spin": "singlet", "reacting_bonds": ["Ge–Br 2.30 Å, order 1.01"], "charges_e": ["Ge +0.30"], "dipole_D": 1.96, "symmetry_number": 3}}, "reaction_enthalpy_at_298_K_kJ_mol": {"ωB97M-V": -93.0, "PW6B95-D3(BJ)": -75.2, "PBE0-D3(BJ)": -76.7, "r²SCAN-D4": -62.0, "CCSD(T)": -75.9, "range": "31.0 kJ/mol, 40% of their mean size", "signs": "agree"}, "of_which_zero_point_kJ_mol": 7.9, "reaction_entropy_at_298_K_J_mol_K": 16.6, "ωB97M-V_reaction_free_energy_at_1_bar_kJ_mol": {"100 °C": -99.0, "200 °C": -100.4, "300 °C": -101.6, "400 °C": -102.7}, "paths": [{"whole_spin": "doublet", "tries": 264, "path": "The lowest found, which DFT didn't confirm whole, so it has no rate. A lower one may exist.", "stages": [{"no_saddle_in_DFT": "The potential has one between the reactants' complex and the products' complex. DFT converged one from it, but its descents didn't reach those minima.", "electronic_energy_of_the_potentials_saddle_over_the_free_reactants_kJ_mol": {"ωB97M-V": -55.9, "PW6B95-D3(BJ)": -66.1, "PBE0-D3(BJ)": -61.5, "r²SCAN-D4": -51.4, "range": "14.7 kJ/mol, 25% of their mean size", "signs": "agree"}}], "lowest_complexes_found": [{"what": "the products' complex", "enthalpy_over_the_free_reactants_at_298_K_kJ_mol": {"ωB97M-V": -120.4, "PW6B95-D3(BJ)": -103.6, "PBE0-D3(BJ)": -101.9, "r²SCAN-D4": -76.9, "range": "43.5 kJ/mol, 43% of their mean size", "signs": "agree"}, "entropy_at_298_K_J_mol_K": -133.0, "parting": ["Ta–Br 2.79 Å, order 0.39"], "forming": ["Ge–Br 2.35 Å, order 0.85"], "charge_on_the_first_reactants_atoms_e": -0.22, "spin_on_them": 0.99}]}], "doubts": ["An open 5d shell has strong spin–orbit coupling, which is left out, and can move these energies by tens of kJ/mol."], "run_times": ["search over shapes, conformers and spins, with the learned potential OrbMol-v2, 4 runs (4 to 6 atoms): 11 to 25 s each on 4 vCPUs (AMD EPYC, Intel Xeon).", "ωB97X-D3(BJ) relaxations and vibrations, and single points in four functionals, in PySCF (6 atoms): 1,615 s on 8 vCPUs (AMD EPYC).", "ωB97X-D3(BJ) relaxations and vibrations, and single points in four functionals, in PySCF, 2 runs (4 to 5 atoms): 32 to 64 s each on 4 vCPUs (AMD EPYC).", "ωB97X-D3(BJ) relaxations and vibrations, and single points in four functionals, in PySCF (5 atoms): 1,594 s on 16 vCPUs (Intel Xeon).", "search for a reaction's path, with the learned potential OrbMol-v2, 2 runs (10 atoms): 203 to 364 s each on 16 vCPUs (AMD EPYC, Intel Xeon).", "ωB97X-D3(BJ) saddle search and vibrations, and single points in four functionals, in PySCF (10 atoms): 20,031 s on 16 vCPUs (AMD EPYC).", "ωB97X-D3(BJ) relaxation of a complex, its vibrations, and single points in four functionals, in PySCF, 2 runs (10 atoms): 8,273 to 8,874 s each on 16 vCPUs (AMD EPYC).", "CCSD(T) in a triple-zeta basis, and MP2 in that and a quadruple-zeta one, in PySCF, 2 runs (5 to 6 atoms): 2,667 to 5,633 s each on 32 vCPUs (AMD EPYC, Intel Xeon).", "CCSD(T) in a triple-zeta basis, and MP2 in that and a quadruple-zeta one, in PySCF, 2 runs (4 to 5 atoms): 65 to 83 s each on 4 vCPUs (AMD EPYC, Intel Xeon)."]}